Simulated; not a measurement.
{"material": "R3m ZrCl₂(0001) on F-43m GaAs(100)", "family": "junctions of semiconductors and insulators", "design": {"substrate": "GaAs", "film": "ZrCl2", "fit": 1}, "method": "One abrupt interface between two stoichiometric slabs in vacuum, at 0 K, with the film strained to the substrate. Indices are on the axes of each space group's standard setting. Each crystal was relaxed beforehand in r²SCAN+rVV10 in VASP. The learned potential PET-MAD ranked its faces and endings, and with D3 chose the arrangement, and but for magnetic metals and some other magnets set the film's thinning and inner displacements and each slab's far face, which DFT holds as they are. r²SCAN+rVV10 in our DFT code (PAW, 480 eV, dipole correction) relaxed up to 6 Å on each side of the interface, and the same atoms of each slab alone, for up to three pairs of endings. The values are those of the pair with the highest work of separation less the cost of its two cuts, which is the potential's less what the bare slabs gain in DFT. Band edges are those of the unstrained bulk crystals in HSE06, plus any spin–orbit shift from r²SCAN in VASP, lined up by the atoms' potentials in each slab's middle, and followed to the interface along any field there.", "check_against_measurements": {"summary": "The valence offsets were compared with published measurements on 103 pairs, whatever face was measured, and the conduction offsets on 40, many of them derived from measured gaps. They were 0.91 and 0.93 eV off (root mean square). Half of the valence offsets were within 0.38 eV, but 19 missed by over 1 eV, and the worst by 3.9 eV. Sorted afterwards, those with a face that is said to be made neutral by a partly filled plane, or with a warning of a field, did no better than predicting no change, and those with a gap of over 6 eV were about 1.2 eV off. The work and the dipole are unchecked. About a fifth of the library was added after this comparison: most of its magnets, ordered alloys and semimetals, every crystal of over 24 atoms, and those with Pr, Nd or a noble gas.", "properties": {"valence offset": {"bar": "missed, with a mean error in a change of 0.92 eV, against a bar of 0.35 and 1.76 for predicting no change", "least_change_taken_as_resolved": "0.95 eV"}, "conduction offset": {"bar": "missed, with a mean error in a change of 0.70 eV, against a bar of 0.35 and 1.42 for predicting no change", "least_change_taken_as_resolved": "0.95 eV"}}}, "known_limit": "Our DFT code often warns that a k-mesh, which is shifted off Γ, lacks the crystal's symmetry. For 107 bulk crystals with that warning, the HSE06 gaps were within 0.1 eV of VASP's. Its effect on the slabs is untested.", "warnings": ["Nothing tests how far the two crystals would react in time, or whether this interface could be grown. Other faces, endings or oxygen contents can give very different values."], "caution": "Some of these results are doubtful; see the notes after them.", "substrate": {"formula": "GaAs", "space_group": "F-43m", "lattice_lengths_A": [5.65, 5.65, 5.65], "face": "(100)", "cells_in_the_ending": 2, "outer_planes_before_relaxing": "Ga, As₂ at 1.4 Å, Ga₂ at 2.8 Å", "on_the_relaxed_bare_face": "each element's outermost atom lies at a depth of 0.0 Å for Ga and 0.1 Å for As", "hse06_gap_eV": 1.31, "r2scan_rvv10_gap_without_spin_orbit_coupling_eV": 1.02, "spin_orbit_coupling_included": true, "bare_ionisation_energy_eV": 4.86, "bare_electron_affinity_eV": 3.56}, "film": {"formula": "ZrCl2", "space_group": "R3m", "lattice_lengths_A": [3.389, 3.389, 19.423], "face": "(0001)", "cells_in_the_ending": 1, "outer_planes_before_relaxing": "Cl, Zr at 1.7 Å", "on_the_relaxed_bare_face": "each element's outermost atom lies at a depth of 0.0 Å for Cl and 1.7 Å for Zr", "note": "The lattice lengths are the unstrained crystal's, and the bare levels the strained film's.", "hse06_gap_eV": 1.37, "r2scan_rvv10_gap_without_spin_orbit_coupling_eV": 1.02, "spin_orbit_coupling_included": true, "bare_ionisation_energy_eV": 4.28, "bare_electron_affinity_eV": 2.92}, "fit": "10 cells of ZrCl₂(0001) on 6 of GaAs(100), with [10-10] along [001], in 95.8 Å² and 216 atoms; the film is strained by +0.0% and −3.8% in the plane and +1.2% along its normal", "values": {"valence_offset_eV": 0.35, "conduction_offset_eV": 0.41, "work_of_separation_J_per_m2": 0.25, "shortest_distance_across_A": 3.27, "interface_dipole_eV": -0.23, "alignment": "staggered (type II), with the lower conduction edge in GaAs and the higher valence edge in ZrCl₂"}, "standard_errors": {}, "definitions": {"valence_offset_eV": "The film's valence edge less the substrate's.", "conduction_offset_eV": "The film's conduction edge less the substrate's.", "work_of_separation_J_per_m2": "The energy to part the interface into two relaxed slabs, with the film still strained.", "shortest_distance_across_A": "The shortest distance between an atom of the substrate and one of the film.", "interface_dipole_eV": "How far joining raises the film's levels against the substrate's, from where a common vacuum level puts them."}, "search": ["the learned potential PET-MAD, with D3's dispersion, relaxed 32 placings of 2 pairs of endings, and has a work of separation of 0.22 J/m² for this one", "GaAs(100) is made neutral by a partly filled outer plane, and ends, before relaxing and in 2 cells of its face, in Ga, As₂ at 1.4 Å, Ga₂ at 2.8 Å", "ZrCl₂ ends, before relaxing and in one cell of its face, in Cl, Zr at 1.7 Å"], "other_endings": ["in the same DFT with GaAs ending in As, Ga₂ at 1.4 Å, As₂ at 2.8 Å, which ranks 0.45 J/m² behind: valence offset +0.89 eV, conduction offset +0.95 eV, dipole −0.81 eV and work of separation 0.17 J/m², with a bare ionisation energy of 5.98 eV for GaAs and Cl–As nearest across (its joined cell's furthest atom, of Ga, moved 0.53 Å; less sure, for states deep in a bare slab's gap)"], "bonding": "shortest distance across 3.27 Å (Cl–Ga, the film's atom first); contacts within 1.17 times their covalent radii and 0.7 Å of both atoms' shortest: none", "structure": {"cell_A": [[3.995, 3.995, 0.0], [-11.985, 11.985, 0.0], [0.0, 0.0, 60.48]], "symbols": "Ga As As Ga Ga As As Ga Ga As As Ga Ga As As Ga Ga As As Ga Ga As As Ga Ga As As Ga Ga As As Ga Ga As As Ga Ga As As Ga Ga As As Ga Ga As As Ga Ga As As Ga Ga As As Ga Ga As As Ga Ga As As Ga Ga As As Ga Ga As As Ga Ga As As Ga Ga As As Ga Ga As As Ga Ga As As Ga Ga As As Ga Ga As As Ga Cl Zr Cl Cl Zr Cl Cl Zr Cl Cl Zr Cl Cl Zr Cl Cl Zr Cl Cl Zr Cl Cl Zr Cl Cl Zr Cl Cl Zr Cl Cl Zr Cl Cl Zr Cl Cl Zr Cl Cl Zr Cl Cl Zr Cl Cl Zr Cl Cl Zr Cl Cl Zr Cl Cl Zr Cl Cl Zr Cl Cl Zr Cl Cl Zr Cl Cl Zr Cl Cl Zr Cl Cl Zr Cl Cl Zr Cl Cl Zr Cl Cl Zr Cl Cl Zr Cl Cl Zr Cl Cl Zr Cl Cl Zr Cl Cl Zr Cl Cl Zr Cl Cl Zr Cl Cl Zr Cl Cl Zr Cl Cl Zr Cl Cl Zr Cl Cl Zr Cl", "substrate_atoms": 96, "positions_from_the_learned_potential_A": [[-11.98, 11.98, 6.95], [-0.0, 5.7, 7.04], [-0.01, 2.29, 7.04], [-2.0, 5.99, 8.55], [1.99, 5.99, 8.55], [-2.0, 3.99, 10.0], [2.0, 3.99, 10.0], [-3.99, 3.99, 11.41], [-0.0, 3.99, 11.41], [-0.0, 5.99, 12.82], [-0.0, 2.0, 12.82], [-2.0, 5.99, 14.23], [-2.0, 2.0, 14.23], [-2.0, 3.99, 15.64], [2.0, 3.99, 15.64], [0.0, 0.0, 17.06], [-0.0, 3.99, 17.06], [-0.0, 5.99, 18.47], [-0.0, 2.0, 18.47], [-2.0, 5.99, 19.88], [-2.0, 2.0, 19.88], [-2.0, 3.99, 21.29], [2.0, 3.99, 21.29], [0.0, 0.01, 22.71], [-0.0, 4.0, 22.7], [-0.0, 5.99, 24.11], [0.0, 2.01, 24.11], [2.0, 2.0, 25.55], [2.0, 5.99, 25.55], [-2.3, 3.99, 27.05], [2.29, 4.0, 27.07], [-0.01, 3.99, 27.14], [-3.99, 3.99, 6.95], [-4.0, 9.7, 7.04], [-4.0, 6.28, 7.04], [-6.0, 9.99, 8.55], [-2.0, 9.99, 8.55], [-6.0, 7.99, 10.0], [-2.0, 7.99, 10.0], [-7.99, 7.99, 11.41], [-3.99, 7.99, 11.41], [-3.99, 9.99, 12.82], [-3.99, 5.99, 12.82], [-5.99, 9.99, 14.23], [-5.99, 5.99, 14.23], [-5.99, 7.99, 15.64], [-2.0, 7.99, 15.64], [-3.99, 3.99, 17.06], [-3.99, 7.99, 17.06], [-3.99, 9.99, 18.47], [-3.99, 5.99, 18.47], [-5.99, 9.99, 19.88], [-5.99, 5.99, 19.88], [-5.99, 7.99, 21.29], [-2.0, 7.99, 21.29], [-4.0, 4.0, 22.71], [-4.0, 8.0, 22.7], [-4.0, 9.99, 24.11], [-4.0, 6.0, 24.11], [-2.0, 6.0, 25.55], [-6.0, 6.0, 25.56], [-6.29, 8.0, 27.07], [-1.7, 8.0, 27.06], [-4.0, 7.99, 27.14], [-7.99, 7.99, 6.95], [-7.99, 13.69, 7.04], [-8.0, 10.28, 7.04], [1.99, 2.0, 8.55], [-6.0, 13.98, 8.55], [-9.99, 11.98, 10.0], [-5.99, 11.98, 10.0], [0.0, 0.0, 11.41], [-7.99, 11.98, 11.41], [-7.99, 13.98, 12.82], [-7.99, 9.99, 12.82], [-9.99, 13.98, 14.23], [-9.99, 9.99, 14.23], [-9.99, 11.98, 15.64], [-5.99, 11.98, 15.64], [-7.99, 7.99, 17.06], [-7.99, 11.98, 17.06], [-7.99, 13.98, 18.47], [-7.99, 9.99, 18.47], [2.0, 2.0, 19.88], [-9.99, 9.99, 19.88], [-9.99, 11.98, 21.29], [-5.99, 11.98, 21.29], [-7.99, 7.99, 22.71], [-7.99, 11.99, 22.7], [-7.99, 13.98, 24.11], [-7.99, 9.99, 24.11], [-6.0, 9.99, 25.55], [-9.99, 9.99, 25.55], [-10.29, 11.99, 27.06], [-5.69, 11.99, 27.06], [-7.99, 11.99, 27.16], [2.34, 5.62, 53.53], [-0.31, 2.98, 51.79], [2.34, 5.63, 50.05], [-0.29, 2.99, 47.04], [0.25, 1.14, 45.3], [2.9, 3.79, 43.56], [0.24, 1.13, 40.48], [-1.61, 1.67, 38.74], [0.24, 1.13, 37.0], [-1.61, 1.69, 33.99], [-0.26, 3.04, 32.25], [-1.6, 1.69, 30.5], [-0.06, 8.02, 53.53], [-2.71, 5.37, 51.79], [-0.06, 8.03, 50.05], [-2.69, 5.39, 47.04], [-2.15, 3.54, 45.3], [0.5, 6.19, 43.56], [-2.16, 3.53, 40.48], [-4.01, 4.07, 38.74], [-2.16, 3.53, 37.0], [-4.01, 4.09, 33.99], [-2.66, 5.43, 32.25], [-4.0, 4.09, 30.51], [-0.86, 4.83, 53.53], [0.49, 6.17, 51.79], [-0.86, 4.83, 50.05], [0.5, 6.19, 47.04], [1.05, 4.34, 45.3], [-0.3, 3.0, 43.56], [1.04, 4.33, 40.48], [-0.82, 4.87, 38.74], [1.04, 4.33, 37.0], [-0.81, 4.89, 33.99], [0.54, 6.23, 32.25], [-0.8, 4.89, 30.5], [-2.46, 10.42, 53.53], [-5.11, 7.77, 51.79], [-2.45, 10.42, 50.05], [-5.09, 7.79, 47.04], [-4.54, 5.94, 45.3], [-1.89, 8.59, 43.56], [-4.56, 5.92, 40.48], [-6.41, 6.47, 38.74], [-4.56, 5.92, 37.0], [-6.4, 6.48, 33.99], [-5.06, 7.83, 32.25], [-6.4, 6.48, 30.5], [-3.25, 7.22, 53.53], [-1.91, 8.57, 51.79], [-3.25, 7.23, 50.05], [-1.89, 8.59, 47.04], [-1.35, 6.73, 45.3], [-2.69, 5.39, 43.56], [-1.36, 6.72, 40.48], [-3.21, 7.27, 38.74], [-1.36, 6.72, 37.0], [-3.21, 7.28, 33.99], [-1.86, 8.63, 32.24], [-3.22, 7.28, 30.5], [-4.85, 12.82, 53.53], [-7.5, 10.17, 51.79], [-4.85, 12.82, 50.05], [-7.49, 10.18, 47.04], [-6.94, 8.33, 45.3], [-4.29, 10.99, 43.56], [-6.95, 8.32, 40.48], [-8.8, 8.87, 38.74], [-6.95, 8.32, 37.0], [-8.79, 8.88, 33.99], [-7.45, 10.23, 32.24], [-8.79, 8.89, 30.51], [-5.65, 9.62, 53.53], [-4.31, 10.97, 51.79], [-5.65, 9.62, 50.05], [-4.29, 10.98, 47.04], [-3.74, 9.13, 45.3], [-5.09, 7.79, 43.56], [-3.76, 9.12, 40.48], [-5.61, 9.66, 38.74], [-3.76, 9.12, 37.0], [-5.6, 9.68, 33.99], [-4.26, 11.03, 32.24], [-5.6, 9.68, 30.5], [-7.25, 15.21, 53.53], [-9.9, 12.56, 51.79], [-7.25, 15.22, 50.05], [-9.88, 12.58, 47.04], [-9.34, 10.73, 45.3], [-6.69, 13.38, 43.56], [-9.35, 10.72, 40.48], [-11.2, 11.26, 38.74], [-9.35, 10.72, 37.0], [-11.2, 11.28, 33.99], [-9.85, 12.62, 32.25], [-11.2, 11.27, 30.51], [-8.05, 12.02, 53.53], [-6.7, 13.36, 51.79], [-8.05, 12.02, 50.05], [-6.69, 13.38, 47.04], [-6.14, 11.53, 45.3], [-7.49, 10.19, 43.56], [-6.15, 11.52, 40.48], [-8.01, 12.06, 38.74], [-6.15, 11.52, 37.0], [-8.0, 12.08, 34.0], [-6.65, 13.42, 32.25], [-8.0, 12.08, 30.49], [1.54, 2.43, 53.53], [2.88, 3.78, 51.79], [1.54, 2.43, 50.05], [2.9, 3.79, 47.04], [-8.54, 13.93, 45.3], [-9.88, 12.58, 43.56], [-8.55, 13.91, 40.48], [1.58, 2.47, 38.74], [-8.55, 13.91, 37.0], [1.59, 2.49, 33.99], [2.93, 3.83, 32.24], [1.59, 2.48, 30.5]], "relaxed_positions_A": [[-11.98, 11.98, 6.95], [-0.0, 5.7, 7.04], [-0.01, 2.29, 7.04], [-2.0, 5.99, 8.55], [1.99, 5.99, 8.55], [-2.0, 3.99, 10.0], [2.0, 3.99, 10.0], [-3.99, 3.99, 11.41], [0.0, 3.99, 11.41], [0.0, 5.99, 12.82], [0.0, 2.0, 12.82], [-2.0, 5.99, 14.23], [-2.0, 2.0, 14.23], [-2.0, 3.99, 15.64], [2.0, 3.99, 15.64], [0.0, 0.0, 17.06], [0.0, 3.99, 17.06], [0.0, 5.99, 18.47], [0.0, 2.0, 18.47], [-2.0, 5.99, 19.88], [-2.0, 2.0, 19.88], [-2.0, 3.99, 21.29], [2.0, 3.99, 21.29], [0.0, 0.0, 22.71], [-0.0, 4.0, 22.7], [-0.0, 5.99, 24.11], [0.0, 2.0, 24.11], [2.0, 2.0, 25.54], [2.0, 5.99, 25.54], [-2.29, 3.99, 27.06], [2.29, 4.0, 27.07], [-0.0, 4.0, 27.22], [-3.99, 3.99, 6.95], [-4.0, 9.7, 7.04], [-4.0, 6.28, 7.04], [-6.0, 9.99, 8.55], [-2.0, 9.99, 8.55], [-6.0, 7.99, 10.0], [-2.0, 7.99, 10.0], [-7.99, 7.99, 11.41], [-3.99, 7.99, 11.41], [-3.99, 9.99, 12.82], [-3.99, 5.99, 12.82], [-5.99, 9.99, 14.23], [-5.99, 5.99, 14.23], [-5.99, 7.99, 15.64], [-2.0, 7.99, 15.64], [-3.99, 3.99, 17.06], [-3.99, 7.99, 17.06], [-3.99, 9.99, 18.47], [-3.99, 5.99, 18.47], [-5.99, 9.99, 19.88], [-5.99, 5.99, 19.88], [-5.99, 7.99, 21.29], [-2.0, 7.99, 21.29], [-4.0, 4.0, 22.71], [-3.99, 7.99, 22.7], [-3.99, 9.99, 24.11], [-3.99, 6.0, 24.11], [-2.0, 6.0, 25.55], [-5.99, 6.0, 25.55], [-6.28, 8.0, 27.07], [-1.71, 8.0, 27.06], [-3.99, 8.0, 27.22], [-7.99, 7.99, 6.95], [-7.99, 13.69, 7.04], [-8.0, 10.28, 7.04], [1.99, 2.0, 8.55], [-6.0, 13.98, 8.55], [-9.99, 11.98, 10.0], [-5.99, 11.98, 10.0], [0.0, 0.0, 11.41], [-7.99, 11.98, 11.41], [-7.99, 13.98, 12.82], [-7.99, 9.99, 12.82], [-9.99, 13.98, 14.23], [-9.99, 9.99, 14.23], [-9.99, 11.98, 15.64], [-5.99, 11.98, 15.64], [-7.99, 7.99, 17.06], [-7.99, 11.98, 17.06], [-7.99, 13.98, 18.47], [-7.99, 9.99, 18.47], [2.0, 2.0, 19.88], [-9.99, 9.99, 19.88], [-9.99, 11.98, 21.29], [-5.99, 11.98, 21.29], [-7.99, 7.99, 22.71], [-7.99, 11.99, 22.7], [-7.99, 13.98, 24.11], [-7.99, 9.99, 24.11], [-5.99, 9.99, 25.54], [-9.99, 9.99, 25.55], [-10.28, 11.99, 27.06], [-5.7, 11.98, 27.06], [-7.99, 11.99, 27.24], [2.32, 5.61, 53.56], [-0.33, 2.97, 51.82], [2.32, 5.62, 50.08], [-0.31, 2.98, 47.07], [0.23, 1.13, 45.33], [2.89, 3.78, 43.59], [0.22, 1.12, 40.51], [-1.63, 1.66, 38.77], [0.22, 1.12, 37.03], [-1.61, 1.69, 33.98], [-0.26, 3.03, 32.24], [-1.61, 1.69, 30.5], [-0.07, 8.01, 53.56], [-2.72, 5.36, 51.82], [-0.07, 8.02, 50.08], [-2.71, 5.38, 47.07], [-2.16, 3.53, 45.33], [0.49, 6.18, 43.59], [-2.17, 3.52, 40.51], [-4.03, 4.06, 38.77], [-2.17, 3.52, 37.03], [-4.0, 4.09, 33.99], [-2.66, 5.43, 32.25], [-4.0, 4.09, 30.51], [-0.87, 4.81, 53.56], [0.47, 6.16, 51.82], [-0.87, 4.82, 50.08], [0.49, 6.18, 47.07], [1.03, 4.33, 45.33], [-0.31, 2.98, 43.59], [1.02, 4.31, 40.51], [-0.83, 4.86, 38.77], [1.02, 4.32, 37.03], [-0.81, 4.89, 33.98], [0.54, 6.23, 32.25], [-0.8, 4.89, 30.5], [-2.47, 10.41, 53.56], [-5.12, 7.76, 51.82], [-2.47, 10.41, 50.08], [-5.1, 7.78, 47.07], [-4.56, 5.92, 45.33], [-1.91, 8.58, 43.59], [-4.57, 5.91, 40.51], [-6.42, 6.46, 38.77], [-4.57, 5.91, 37.03], [-6.4, 6.48, 33.98], [-5.06, 7.83, 32.24], [-6.4, 6.48, 30.5], [-3.27, 7.21, 53.56], [-1.93, 8.56, 51.82], [-3.27, 7.22, 50.08], [-1.91, 8.58, 47.07], [-1.36, 6.72, 45.33], [-2.71, 5.38, 43.59], [-1.38, 6.71, 40.51], [-3.23, 7.26, 38.77], [-1.38, 6.71, 37.03], [-3.21, 7.28, 33.98], [-1.86, 8.62, 32.24], [-3.21, 7.28, 30.5], [-4.87, 12.8, 53.56], [-7.52, 10.16, 51.82], [-4.87, 12.81, 50.08], [-7.5, 10.17, 47.07], [-6.96, 8.32, 45.33], [-4.31, 10.97, 43.59], [-6.97, 8.31, 40.51], [-8.82, 8.85, 38.77], [-6.97, 8.31, 37.03], [-8.8, 8.88, 33.98], [-7.45, 10.22, 32.25], [-8.79, 8.89, 30.51], [-5.67, 9.61, 53.56], [-4.32, 10.96, 51.82], [-5.66, 9.61, 50.08], [-4.31, 10.97, 47.07], [-3.76, 9.12, 45.33], [-5.1, 7.78, 43.59], [-3.77, 9.11, 40.51], [-5.62, 9.65, 38.77], [-3.77, 9.11, 37.03], [-5.6, 9.68, 33.98], [-4.26, 11.02, 32.24], [-5.6, 9.68, 30.5], [-7.26, 15.2, 53.56], [-9.92, 12.55, 51.82], [-7.26, 15.21, 50.08], [-9.9, 12.57, 47.07], [-9.35, 10.72, 45.33], [-6.7, 13.37, 43.59], [-9.37, 10.71, 40.51], [-11.22, 11.25, 38.77], [-9.37, 10.71, 37.03], [-11.2, 11.28, 33.98], [-9.86, 12.62, 32.24], [-11.2, 11.27, 30.51], [-8.06, 12.01, 53.56], [-6.72, 13.35, 51.82], [-8.06, 12.01, 50.08], [-6.7, 13.37, 47.07], [-6.16, 11.52, 45.33], [-7.5, 10.18, 43.59], [-6.17, 11.51, 40.51], [-8.02, 12.05, 38.77], [-6.17, 11.51, 37.03], [-8.0, 12.08, 33.98], [-6.65, 13.42, 32.25], [-8.0, 12.08, 30.5], [1.52, 2.42, 53.56], [2.87, 3.76, 51.82], [1.53, 2.42, 50.08], [2.89, 3.78, 47.07], [-8.55, 13.91, 45.33], [-9.9, 12.57, 43.59], [-8.57, 13.9, 40.51], [1.57, 2.46, 38.77], [-8.57, 13.9, 37.03], [1.59, 2.49, 33.98], [2.93, 3.83, 32.24], [1.59, 2.48, 30.5]], "largest_force_eV_per_A": 0.042}, "notes_on_the_results": {"warnings": ["GaAs's bare levels, and so the dipole, are those of its partly filled plane, and may be far from a real surface's. So may the line-up, where the crystals hardly bond."]}, "run_times": ["structure search with the learned potential PET-MAD and D3 (216 atoms): 512 s on 16 vCPUs (AMD EPYC).", "r²SCAN+rVV10 potentials and edges of a bulk crystal in our DFT code, 2 runs (2 to 3 atoms): 5 to 9 s each on 16 vCPUs (AMD EPYC, Intel Xeon).", "HSE06 band edges of a bulk crystal in our DFT code, 2 runs (2 to 3 atoms): 11 to 15 s each on 16 vCPUs (Intel Xeon).", "r²SCAN+rVV10 relaxation of a slab in our DFT code, 2 runs (216 atoms): 309 to 784 s each on 60 vCPUs (AMD EPYC, Intel Xeon).", "r²SCAN+rVV10 single point of a slab in our DFT code, 2 runs (216 atoms): 171 to 237 s each on 60 vCPUs (AMD EPYC).", "r²SCAN+rVV10 relaxation of a slab in our DFT code, 3 runs (96 to 120 atoms): 132 to 290 s each on 16 vCPUs (AMD EPYC).", "r²SCAN+rVV10 single point of a slab in our DFT code, 3 runs (96 to 120 atoms): 70 to 293 s each on 16 vCPUs (AMD EPYC)."]}